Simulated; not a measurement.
{"material": "R-3m RbNdSe₂(0001) on P2₁/m PbTi₃O₇(001)", "family": "junctions of semiconductors and insulators", "design": {"substrate": "PbTi3O7", "film": "RbNdSe2", "fit": 1}, "method": "One abrupt interface between two stoichiometric slabs in vacuum, at 0 K, with the film strained to the substrate. Indices are on the axes of each space group's standard setting. Each crystal was relaxed beforehand in r²SCAN+rVV10 in VASP. The learned potential PET-MAD ranked its faces and endings, and with D3 chose the arrangement, and but for magnetic metals and some other magnets set the film's thinning and inner displacements and each slab's far face, which DFT holds as they are. r²SCAN+rVV10 in our DFT code (PAW, 480 eV, dipole correction) relaxed up to 6 Å on each side of the interface, and the same atoms of each slab alone, for up to three pairs of endings. The values are those of the pair with the highest work of separation less the cost of its two cuts, which is the potential's less what the bare slabs gain in DFT. Band edges are those of the unstrained bulk crystals in HSE06, plus any spin–orbit shift from r²SCAN in VASP, lined up by the atoms' potentials in each slab's middle, and followed to the interface along any field there.", "check_against_measurements": {"summary": "The valence offsets were compared with published measurements on 103 pairs, whatever face was measured, and the conduction offsets on 40, many of them derived from measured gaps. They were 0.91 and 0.93 eV off (root mean square). Half of the valence offsets were within 0.38 eV, but 19 missed by over 1 eV, and the worst by 3.9 eV. Sorted afterwards, those with a face that is said to be made neutral by a partly filled plane, or with a warning of a field, did no better than predicting no change, and those with a gap of over 6 eV were about 1.2 eV off. The work and the dipole are unchecked. About a fifth of the library was added after this comparison: most of its magnets, ordered alloys and semimetals, every crystal of over 24 atoms, and those with Pr, Nd or a noble gas.", "properties": {"valence offset": {"bar": "missed, with a mean error in a change of 0.92 eV, against a bar of 0.35 and 1.76 for predicting no change", "least_change_taken_as_resolved": "0.95 eV"}, "conduction offset": {"bar": "missed, with a mean error in a change of 0.70 eV, against a bar of 0.35 and 1.42 for predicting no change", "least_change_taken_as_resolved": "0.95 eV"}}}, "warnings": ["The 4f electrons of Nd are held in the core, as for a trivalent atom, by pslibrary's PAW files with an added f projector that was set by agreement with VASP.", "In real RbNdSe₂, 4f levels can lie inside this gap, which may then be narrower, and neither code has them.", "Nothing tests how far the two crystals would react in time, or whether this interface could be grown. Other faces, endings or oxygen contents can give very different values."], "caution": "Some of these results are doubtful; see the notes after them.", "substrate": {"formula": "PbTi3O7", "space_group": "P2_1/m", "lattice_lengths_A": [6.585, 3.808, 10.722], "face": "(001)", "cells_in_the_ending": 1, "outer_planes_before_relaxing": "O, TiO at 0.8 Å, O at 1.0 Å, Ti at 1.6 Å", "on_the_relaxed_bare_face": "each element's outermost atom lies at a depth of 0.0 Å for O, 0.7 Å for Ti and 5.8 Å for Pb", "hse06_gap_eV": 3.29, "r2scan_rvv10_gap_without_spin_orbit_coupling_eV": 2.32, "spin_orbit_coupling_included": true, "bare_ionisation_energy_eV": 7.19, "bare_electron_affinity_eV": 3.9}, "film": {"formula": "RbNdSe2", "space_group": "R-3m", "lattice_lengths_A": [4.344, 4.344, 23.773], "face": "(0001)", "cells_in_the_ending": 2, "outer_planes_before_relaxing": "Rb, Se₂ at 2.4 Å", "on_the_relaxed_bare_face": "each element's outermost atom lies at a depth of 0.0 Å for Rb, 2.0 Å for Se and 3.6 Å for Nd", "note": "The lattice lengths are the unstrained crystal's, and the bare levels the strained film's.", "hse06_gap_eV": 2.51, "r2scan_rvv10_gap_without_spin_orbit_coupling_eV": 2.18, "spin_orbit_coupling_included": true, "bare_ionisation_energy_eV": 2.29, "bare_electron_affinity_eV": -0.22}, "fit": "6 cells of RbNdSe₂(0001) on 4 of PbTi₃O₇(001), with [1-100] along [010], in 100.3 Å² and 248 atoms; the film is strained by +1.2% and +1.1% in the plane and −1.0% along its normal", "values": {"valence_offset_eV": 2.55, "conduction_offset_eV": 1.77, "work_of_separation_J_per_m2": 0.31, "shortest_distance_across_A": 2.97, "interface_dipole_eV": -2.34, "alignment": "staggered (type II), with the lower conduction edge in PbTi₃O₇ and the higher valence edge in RbNdSe₂"}, "standard_errors": {}, "definitions": {"valence_offset_eV": "The film's valence edge less the substrate's.", "conduction_offset_eV": "The film's conduction edge less the substrate's.", "work_of_separation_J_per_m2": "The energy to part the interface into two relaxed slabs, with the film still strained.", "shortest_distance_across_A": "The shortest distance between an atom of the substrate and one of the film.", "interface_dipole_eV": "How far joining raises the film's levels against the substrate's, from where a common vacuum level puts them."}, "search": ["the learned potential PET-MAD, with D3's dispersion, relaxed 32 placings of 2 pairs of endings, and has a work of separation of 0.54 J/m² for this one", "PbTi₃O₇ ends, before relaxing and in one cell of its face, in O, TiO at 0.8 Å, O at 1.0 Å, Ti at 1.6 Å", "RbNdSe₂(0001) is made neutral by a partly filled outer plane, and ends, before relaxing and in 2 cells of its face, in Rb, Se₂ at 2.4 Å", "the potential has no spin, and was given La in place of Nd"], "other_endings": ["in the same DFT with PbTi₃O₇ ending in PbO, TiO at 0.9 Å, O at 1.3 Å, O₂ at 2.5 Å, which ranks 0.08 J/m² behind: valence offset +2.78 eV, conduction offset +2.01 eV, dipole −1.16 eV and work of separation 0.22 J/m², with a bare ionisation energy of 6.24 eV for PbTi₃O₇ and Rb–O nearest across (its joined cell's furthest atom, of O, moved 1.99 Å; less sure, for a field in a slab, charge in r²SCAN's own bands and a rearranged joined cell)"], "bonding": "shortest distance across 2.97 Å (Rb–O, the film's atom first); contacts within 1.17 times their covalent radii and 0.7 Å of both atoms' shortest: Rb–O 6.0 per nm² at 2.97–3.22 Å, Rb–Ti 2.0 per nm² at 3.77 Å", "structure": {"cell_A": [[7.616, 0.0, 0.0], [0.0, 13.17, 0.0], [0.0, 0.0, 60.48]], "symbols": "O Pb Ti O O O O Ti Pb O O Ti O O Ti O O Ti O O Ti O O Pb Ti O O O O Ti Pb O O Ti O O Ti O O Ti O O Ti O O Pb Ti O O O O Ti Pb O O Ti O O Ti O O Ti O O Ti O O Pb Ti O O O O Ti Pb O O Ti O O Ti O O Ti O O Ti O O Pb Ti O O O O Ti Pb O O Ti O O Ti O O Ti O O Ti O O Pb Ti O O O O Ti Pb O O Ti O O Ti O O Ti O O Ti O O Pb Ti O O O O Ti Pb O O Ti O O Ti O O Ti O O Ti O O Pb Ti O O O O Ti Pb O O Ti O O Ti O O Ti O O Ti O Rb Se Se Nd Nd Se Se Rb Rb Se Se Nd Nd Se Se Rb Rb Se Se Nd Nd Se Se Rb Rb Se Se Nd Nd Se Se Rb Rb Se Se Nd Nd Se Se Rb Rb Se Se Nd Nd Se Se Rb Rb Se Se Nd Nd Se Se Rb Rb Se Se Nd Nd Se Se Rb Rb Se Se Nd Nd Se Se Rb", "substrate_atoms": 176, "positions_from_the_learned_potential_A": [[2.85, 1.17, 7.49], [0.95, 2.67, 7.74], [2.85, 6.39, 8.7], [0.95, 6.57, 8.99], [2.85, 4.56, 8.65], [0.95, 2.52, 10.05], [2.85, 0.56, 10.51], [0.95, 0.78, 10.78], [2.85, 3.82, 10.9], [0.95, 5.47, 11.5], [0.95, 1.13, 12.67], [0.95, 5.73, 13.29], [0.95, 3.81, 13.58], [2.86, 5.81, 13.7], [0.95, 2.18, 14.26], [2.86, 1.92, 14.72], [0.95, 0.09, 15.17], [2.86, 6.42, 15.63], [0.95, 2.79, 16.2], [2.86, 4.78, 16.31], [2.86, 2.87, 16.6], [2.86, 0.89, 17.23], [2.86, 3.15, 18.4], [0.95, 4.88, 18.65], [2.86, 1.28, 19.18], [0.95, 1.48, 19.47], [2.86, 6.07, 19.67], [0.95, 4.05, 20.84], [2.86, 2.05, 21.04], [0.95, 2.26, 21.33], [2.86, 5.24, 21.86], [0.95, 0.38, 22.11], [0.95, 2.59, 23.31], [0.96, 0.64, 23.92], [0.95, 5.31, 24.11], [2.86, 0.68, 24.45], [0.95, 3.7, 24.79], [2.86, 3.55, 25.21], [0.95, 1.57, 25.86], [2.86, 1.25, 26.41], [0.95, 4.38, 26.7], [2.83, 6.29, 27.23], [2.86, 4.33, 26.93], [2.83, 2.69, 27.71], [2.85, 7.76, 7.49], [0.95, 9.25, 7.74], [2.85, 12.98, 8.7], [0.95, 13.16, 8.99], [2.85, 11.15, 8.65], [0.95, 9.1, 10.05], [2.85, 7.14, 10.51], [0.95, 7.36, 10.78], [2.85, 10.41, 10.9], [0.95, 12.06, 11.5], [0.95, 7.72, 12.67], [0.95, 12.31, 13.29], [0.95, 10.39, 13.58], [2.86, 12.39, 13.7], [0.95, 8.76, 14.26], [2.86, 8.5, 14.72], [0.95, 6.68, 15.17], [2.86, 13.0, 15.63], [0.95, 9.37, 16.2], [2.86, 11.37, 16.31], [2.86, 9.45, 16.6], [2.86, 7.48, 17.23], [2.86, 9.74, 18.4], [0.95, 11.46, 18.65], [2.86, 7.86, 19.18], [0.95, 8.07, 19.47], [2.86, 12.66, 19.67], [0.95, 10.63, 20.84], [2.86, 8.64, 21.04], [0.95, 8.84, 21.33], [2.86, 11.83, 21.86], [0.95, 6.97, 22.11], [0.95, 9.18, 23.3], [0.96, 7.23, 23.92], [0.95, 11.89, 24.11], [2.86, 7.27, 24.42], [0.95, 10.28, 24.78], [2.86, 10.12, 25.21], [0.95, 8.16, 25.84], [2.86, 7.84, 26.37], [0.95, 10.97, 26.7], [2.82, 12.86, 27.27], [2.86, 10.89, 26.94], [2.83, 9.25, 27.71], [6.66, 1.17, 7.49], [4.76, 2.67, 7.74], [6.66, 6.39, 8.7], [4.76, 6.57, 8.99], [6.66, 4.56, 8.65], [4.76, 2.52, 10.05], [6.66, 0.56, 10.51], [4.76, 0.78, 10.78], [6.66, 3.82, 10.9], [4.76, 5.47, 11.5], [4.76, 1.13, 12.67], [4.76, 5.73, 13.29], [4.76, 3.81, 13.58], [6.66, 5.81, 13.7], [4.76, 2.18, 14.26], [6.66, 1.92, 14.72], [4.76, 0.09, 15.17], [6.66, 6.42, 15.63], [4.76, 2.79, 16.2], [6.66, 4.78, 16.31], [6.66, 2.87, 16.6], [6.66, 0.89, 17.23], [6.66, 3.15, 18.4], [4.76, 4.88, 18.65], [6.66, 1.28, 19.18], [4.76, 1.48, 19.47], [6.66, 6.07, 19.67], [4.76, 4.05, 20.84], [6.66, 2.05, 21.04], [4.76, 2.26, 21.33], [6.66, 5.24, 21.86], [4.76, 0.38, 22.11], [4.76, 2.58, 23.3], [4.76, 0.64, 23.92], [4.76, 5.31, 24.1], [6.66, 0.68, 24.44], [4.76, 3.7, 24.77], [6.66, 3.54, 25.2], [4.76, 1.56, 25.87], [6.66, 1.25, 26.4], [4.76, 4.4, 26.68], [6.7, 6.29, 27.24], [6.65, 4.33, 26.93], [6.69, 2.69, 27.71], [6.66, 7.76, 7.49], [4.76, 9.25, 7.74], [6.66, 12.98, 8.7], [4.76, 13.16, 8.99], [6.66, 11.15, 8.65], [4.76, 9.1, 10.05], [6.66, 7.14, 10.51], [4.76, 7.36, 10.78], [6.66, 10.41, 10.9], [4.76, 12.06, 11.5], [4.76, 7.72, 12.67], [4.76, 12.31, 13.29], [4.76, 10.39, 13.58], [6.66, 12.39, 13.7], [4.76, 8.76, 14.26], [6.66, 8.5, 14.72], [4.76, 6.68, 15.17], [6.66, 13.0, 15.63], [4.76, 9.37, 16.2], [6.66, 11.37, 16.31], [6.66, 9.45, 16.6], [6.66, 7.48, 17.23], [6.66, 9.74, 18.4], [4.76, 11.46, 18.65], [6.66, 7.86, 19.18], [4.76, 8.07, 19.47], [6.66, 12.66, 19.67], [4.76, 10.63, 20.84], [6.66, 8.64, 21.04], [4.76, 8.84, 21.33], [6.66, 11.83, 21.86], [4.76, 6.97, 22.11], [4.76, 9.17, 23.29], [4.76, 7.23, 23.91], [4.76, 11.89, 24.1], [6.66, 7.26, 24.42], [4.76, 10.28, 24.77], [6.66, 10.12, 25.2], [4.76, 8.16, 25.85], [6.66, 7.84, 26.37], [4.76, 10.97, 26.68], [6.7, 12.86, 27.26], [6.65, 10.89, 26.93], [6.7, 9.25, 27.7], [1.01, 3.44, 52.99], [3.52, 3.44, 50.94], [7.33, 5.64, 50.97], [6.03, 3.44, 49.35], [2.27, 5.64, 49.32], [0.98, 3.45, 47.7], [4.79, 5.64, 47.7], [7.33, 5.64, 45.36], [3.52, 3.44, 45.36], [2.25, 5.64, 43.02], [6.06, 3.44, 43.02], [4.79, 5.64, 41.43], [0.98, 3.44, 41.43], [7.33, 5.64, 39.85], [3.52, 3.45, 39.85], [6.06, 3.44, 37.51], [2.25, 5.64, 37.51], [1.0, 3.46, 35.31], [4.76, 5.66, 35.26], [3.53, 3.46, 33.59], [7.31, 5.65, 33.63], [6.07, 3.43, 32.14], [2.21, 5.62, 32.0], [0.9, 3.26, 29.94], [1.01, 7.83, 52.99], [3.52, 7.83, 50.94], [7.33, 10.03, 50.97], [6.03, 7.83, 49.35], [2.27, 10.03, 49.32], [0.98, 7.84, 47.7], [4.79, 10.03, 47.7], [7.33, 10.03, 45.36], [3.52, 7.83, 45.36], [2.25, 10.03, 43.02], [6.06, 7.83, 43.02], [4.79, 10.03, 41.43], [0.98, 7.83, 41.43], [7.33, 10.03, 39.85], [3.52, 7.84, 39.85], [6.06, 7.83, 37.51], [2.25, 10.03, 37.51], [1.01, 7.84, 35.27], [4.77, 10.01, 35.26], [3.53, 7.84, 33.5], [7.32, 10.03, 33.61], [6.09, 7.83, 32.07], [2.21, 10.06, 31.99], [0.95, 7.84, 29.67], [1.01, 12.22, 52.99], [3.52, 12.22, 50.94], [7.33, 1.25, 50.97], [6.03, 12.22, 49.35], [2.27, 1.25, 49.32], [0.98, 12.23, 47.7], [4.79, 1.25, 47.7], [7.33, 1.25, 45.36], [3.52, 12.22, 45.36], [2.25, 1.25, 43.02], [6.06, 12.22, 43.02], [4.79, 1.25, 41.43], [0.98, 12.22, 41.43], [7.33, 1.25, 39.85], [3.52, 12.23, 39.85], [6.06, 12.22, 37.51], [2.25, 1.25, 37.51], [1.01, 12.21, 35.3], [4.75, 1.24, 35.3], [3.54, 12.21, 33.57], [7.3, 1.25, 33.7], [6.09, 12.26, 32.09], [2.23, 1.24, 32.1], [0.92, 12.41, 29.81]], "relaxed_positions_A": [[2.85, 1.17, 7.49], [0.95, 2.67, 7.74], [2.85, 6.39, 8.7], [0.95, 6.57, 8.99], [2.85, 4.56, 8.65], [0.95, 2.52, 10.05], [2.85, 0.56, 10.51], [0.95, 0.78, 10.78], [2.85, 3.82, 10.9], [0.95, 5.47, 11.5], [0.95, 1.13, 12.67], [0.95, 5.73, 13.29], [0.95, 3.81, 13.58], [2.86, 5.81, 13.7], [0.95, 2.18, 14.26], [2.86, 1.92, 14.72], [0.95, 0.09, 15.17], [2.86, 6.42, 15.63], [0.95, 2.79, 16.2], [2.86, 4.78, 16.31], [2.86, 2.87, 16.6], [2.86, 0.89, 17.23], [2.86, 3.15, 18.4], [0.95, 4.88, 18.65], [2.86, 1.28, 19.18], [0.95, 1.48, 19.47], [2.86, 6.07, 19.67], [0.95, 4.05, 20.84], [2.86, 2.05, 21.04], [0.95, 2.26, 21.33], [2.86, 5.24, 21.86], [0.95, 0.38, 22.11], [0.95, 2.61, 23.28], [0.95, 0.66, 23.94], [0.95, 5.32, 24.11], [2.86, 0.69, 24.43], [0.95, 3.71, 24.8], [2.86, 3.56, 25.21], [0.95, 1.58, 25.83], [2.86, 1.24, 26.41], [0.95, 4.36, 26.72], [2.82, 6.28, 27.2], [2.87, 4.31, 26.95], [2.83, 2.65, 27.7], [2.85, 7.76, 7.49], [0.95, 9.25, 7.74], [2.85, 12.98, 8.7], [0.95, 13.16, 8.99], [2.85, 11.15, 8.65], [0.95, 9.1, 10.05], [2.85, 7.14, 10.51], [0.95, 7.36, 10.78], [2.85, 10.41, 10.9], [0.95, 12.06, 11.5], [0.95, 7.72, 12.67], [0.95, 12.31, 13.29], [0.95, 10.39, 13.58], [2.86, 12.39, 13.7], [0.95, 8.76, 14.26], [2.86, 8.5, 14.72], [0.95, 6.68, 15.17], [2.86, 13.0, 15.63], [0.95, 9.37, 16.2], [2.86, 11.37, 16.31], [2.86, 9.45, 16.6], [2.86, 7.48, 17.23], [2.86, 9.74, 18.4], [0.95, 11.46, 18.65], [2.86, 7.86, 19.18], [0.95, 8.07, 19.47], [2.86, 12.66, 19.67], [0.95, 10.63, 20.84], [2.86, 8.64, 21.04], [0.95, 8.84, 21.33], [2.86, 11.83, 21.86], [0.95, 6.97, 22.11], [0.95, 9.2, 23.28], [0.95, 7.24, 23.93], [0.95, 11.9, 24.11], [2.86, 7.27, 24.41], [0.95, 10.29, 24.8], [2.86, 10.13, 25.22], [0.95, 8.17, 25.82], [2.86, 7.83, 26.37], [0.95, 10.95, 26.72], [2.82, 12.86, 27.23], [2.86, 10.86, 26.97], [2.82, 9.21, 27.7], [6.66, 1.17, 7.49], [4.76, 2.67, 7.74], [6.66, 6.39, 8.7], [4.76, 6.57, 8.99], [6.66, 4.56, 8.65], [4.76, 2.52, 10.05], [6.66, 0.56, 10.51], [4.76, 0.78, 10.78], [6.66, 3.82, 10.9], [4.76, 5.47, 11.5], [4.76, 1.13, 12.67], [4.76, 5.73, 13.29], [4.76, 3.81, 13.58], [6.66, 5.81, 13.7], [4.76, 2.18, 14.26], [6.66, 1.92, 14.72], [4.76, 0.09, 15.17], [6.66, 6.42, 15.63], [4.76, 2.79, 16.2], [6.66, 4.78, 16.31], [6.66, 2.87, 16.6], [6.66, 0.89, 17.23], [6.66, 3.15, 18.4], [4.76, 4.88, 18.65], [6.66, 1.28, 19.18], [4.76, 1.48, 19.47], [6.66, 6.07, 19.67], [4.76, 4.05, 20.84], [6.66, 2.05, 21.04], [4.76, 2.26, 21.33], [6.66, 5.24, 21.86], [4.76, 0.38, 22.11], [4.76, 2.6, 23.28], [4.76, 0.66, 23.94], [4.76, 5.32, 24.09], [6.66, 0.69, 24.43], [4.76, 3.71, 24.79], [6.66, 3.56, 25.21], [4.76, 1.56, 25.84], [6.66, 1.24, 26.4], [4.76, 4.38, 26.69], [6.7, 6.28, 27.21], [6.65, 4.31, 26.95], [6.69, 2.65, 27.7], [6.66, 7.76, 7.49], [4.76, 9.25, 7.74], [6.66, 12.98, 8.7], [4.76, 13.16, 8.99], [6.66, 11.15, 8.65], [4.76, 9.1, 10.05], [6.66, 7.14, 10.51], [4.76, 7.36, 10.78], [6.66, 10.41, 10.9], [4.76, 12.06, 11.5], [4.76, 7.72, 12.67], [4.76, 12.31, 13.29], [4.76, 10.39, 13.58], [6.66, 12.39, 13.7], [4.76, 8.76, 14.26], [6.66, 8.5, 14.72], [4.76, 6.68, 15.17], [6.66, 13.0, 15.63], [4.76, 9.37, 16.2], [6.66, 11.37, 16.31], [6.66, 9.45, 16.6], [6.66, 7.48, 17.23], [6.66, 9.74, 18.4], [4.76, 11.46, 18.65], [6.66, 7.86, 19.18], [4.76, 8.07, 19.47], [6.66, 12.66, 19.67], [4.76, 10.63, 20.84], [6.66, 8.64, 21.04], [4.76, 8.84, 21.33], [6.66, 11.83, 21.86], [4.76, 6.97, 22.11], [4.76, 9.19, 23.28], [4.76, 7.24, 23.93], [4.76, 11.9, 24.1], [6.66, 7.27, 24.41], [4.76, 10.3, 24.79], [6.66, 10.13, 25.22], [4.76, 8.16, 25.83], [6.66, 7.83, 26.38], [4.76, 10.95, 26.7], [6.71, 12.86, 27.23], [6.65, 10.87, 26.97], [6.7, 9.21, 27.7], [1.0, 3.44, 52.95], [3.52, 3.45, 50.9], [7.33, 5.64, 50.93], [6.03, 3.45, 49.31], [2.27, 5.64, 49.27], [0.98, 3.45, 47.66], [4.79, 5.64, 47.66], [7.33, 5.64, 45.32], [3.52, 3.45, 45.32], [2.25, 5.64, 42.98], [6.06, 3.45, 42.98], [4.79, 5.64, 41.39], [0.98, 3.45, 41.39], [7.32, 5.64, 39.81], [3.52, 3.45, 39.81], [6.06, 3.45, 37.47], [2.25, 5.64, 37.47], [0.99, 3.46, 35.18], [4.76, 5.67, 35.14], [3.53, 3.46, 33.55], [7.31, 5.65, 33.55], [6.06, 3.44, 32.04], [2.22, 5.62, 31.95], [0.94, 3.28, 29.92], [1.0, 7.83, 52.95], [3.52, 7.84, 50.9], [7.33, 10.03, 50.93], [6.03, 7.84, 49.31], [2.27, 10.03, 49.27], [0.98, 7.84, 47.66], [4.79, 10.03, 47.66], [7.33, 10.03, 45.32], [3.52, 7.84, 45.32], [2.25, 10.03, 42.98], [6.06, 7.84, 42.98], [4.79, 10.03, 41.39], [0.98, 7.84, 41.39], [7.32, 10.03, 39.81], [3.52, 7.84, 39.81], [6.06, 7.84, 37.47], [2.25, 10.03, 37.47], [1.01, 7.85, 35.13], [4.77, 10.02, 35.13], [3.53, 7.85, 33.46], [7.31, 10.03, 33.53], [6.08, 7.83, 31.99], [2.22, 10.07, 31.92], [0.96, 7.84, 29.69], [1.0, 12.22, 52.95], [3.52, 12.23, 50.9], [7.33, 1.25, 50.93], [6.03, 12.23, 49.31], [2.27, 1.25, 49.27], [0.98, 12.23, 47.66], [4.79, 1.25, 47.66], [7.33, 1.25, 45.32], [3.52, 12.23, 45.32], [2.25, 1.25, 42.98], [6.06, 12.23, 42.98], [4.79, 1.25, 41.39], [0.98, 12.23, 41.39], [7.32, 1.25, 39.81], [3.52, 12.23, 39.81], [6.06, 12.23, 37.47], [2.25, 1.25, 37.47], [0.99, 12.21, 35.17], [4.76, 1.25, 35.17], [3.54, 12.21, 33.53], [7.3, 1.25, 33.62], [6.07, 12.25, 32.0], [2.23, 1.25, 32.06], [0.94, 12.43, 29.81]], "largest_force_eV_per_A": 0.022}, "notes_on_the_results": {"warnings": ["RbNdSe₂'s bare levels, and so the dipole, are those of its partly filled plane, and may be far from a real surface's. So may the line-up, where the crystals hardly bond."]}, "run_times": ["structure search with the learned potential PET-MAD and D3 (248 atoms): 526 s on 16 vCPUs (Intel Xeon).", "r²SCAN+rVV10 potentials and edges of a bulk crystal in our DFT code, 2 runs (4 to 22 atoms): 5 to 18 s each on 16 vCPUs (AMD EPYC).", "HSE06 band edges of a bulk crystal in our DFT code (22 atoms): 10 s on 60 vCPUs (AMD EPYC).", "HSE06 band edges of a bulk crystal in our DFT code (4 atoms): 32 s on 16 vCPUs (AMD EPYC).", "r²SCAN+rVV10 relaxation of a slab in our DFT code, 5 runs (72 to 248 atoms): 215 to 1,494 s each on 16 vCPUs (AMD EPYC, Intel Xeon).", "r²SCAN+rVV10 single point of a slab in our DFT code, 2 runs (248 atoms): 346 to 351 s each on 60 vCPUs (Intel Xeon).", "r²SCAN+rVV10 single point of a slab in our DFT code, 3 runs (72 to 176 atoms): 194 to 396 s each on 16 vCPUs (Intel Xeon)."]}